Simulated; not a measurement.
{"series": "Local modes of an atom on a site of Al in wurtzite AlN", "what_changes": "the atom, with its charge", "about": "These values are gathered from the members' own records, and the series may have further members that aren't given here. A pair of members is compared in the methods that have both. The methods disagree on it if two put it in opposite orders, each by more than any stated margin, and it's otherwise too close to tell if one is within that margin. Signs are counted likewise. A percentage is null where the mean size is within the margin. Agreement between methods doesn't show that they're right.", "quantities": [{"quantity": "the harmonic wavenumber of the highest local vibrational mode of the defect's light atoms and their neighbours, in cm⁻¹", "methods_and_checks": ["Plane-wave PAW DFT in VASP, by finite displacements, in cells of 64 to 224 sites. Each method relaxes the defect itself, on one fixed lattice. A mode counts as local only outside the host's phonon bands, so a defect with none may still vibrate faster than one whose mode lies in a gap between them. Another method's value is for the mode that is highest in r²SCAN, though it may not be that method's own highest. It's r²SCAN's value times their ratio, which may be from a smaller cell or fewer k-points. A small v is a vacancy. For modes of heavier atoms, r²SCAN passed a check against 45 measured lines in semiconductors, with none in an oxide. It found no mode for one. Its harmonic values of the rest were 2.0% off on average and 9% at worst, and its changes between defects in one host were 8% off, with the right sign in 269 of the 270 that were over 3%. HSE06 was about 2% off, and PBEsol and RPBE 3 to 4% too low."], "members": [{"member": "Be_Al(0)", "note": "In r²SCAN no such mode was found."}, {"member": "B_Al(0)", "note": "In r²SCAN no such mode was found."}, {"member": "C_Al(+1)", "note": "In r²SCAN it lies in the gap between the host's phonon bands, from 577 to 623 cm⁻¹. It's mostly a motion of the atoms about the light ones.", "r²SCAN": 601.0, "RPBE": 610.0}, {"member": "C_Al(+2)", "note": "In r²SCAN it lies 22% above the host's phonon bands. The light atom with the largest share is C (70%), which is nearest to N at 1.41 Å and N at 1.42 Å.", "r²SCAN": 1093.0, "HSE06": 1134.0, "PBEsol": 1105.0, "RPBE": 1088.0}, {"member": "C_Al(-1)", "note": "In r²SCAN no such mode was found."}, {"member": "C_Al(0)", "note": "In r²SCAN it lies 8% above the host's phonon bands. The light atom with the largest share is C (66%), which is nearest to N at 1.49 Å and N at 1.50 Å.", "r²SCAN": 971.0, "HSE06": 1020.0, "PBEsol": 1002.0, "RPBE": 982.0}, {"member": "N_Al(+1)", "note": "In r²SCAN no such mode was found."}, {"member": "N_Al(+2)", "note": "In r²SCAN no such mode was found."}, {"member": "N_Al(+3)", "note": "In r²SCAN it lies 24% above the host's phonon bands. The light atom with the largest share is N (66%), which is nearest to N at 1.34 Å and N at 1.39 Å.", "r²SCAN": 1111.0, "HSE06": 1226.0, "PBEsol": 1090.0, "RPBE": 1051.0}, {"member": "N_Al(0)", "note": "In r²SCAN no such mode was found."}, {"member": "Si_Al(+1)", "note": "In r²SCAN no such mode was found."}, {"member": "Si_Al(-1)", "note": "In r²SCAN no such mode was found."}, {"member": "P_Al(+2)", "note": "In r²SCAN no such mode was found."}, {"member": "P_Al(-2)", "note": "In r²SCAN no such mode was found."}, {"member": "P_Al(0)", "note": "In r²SCAN no such mode was found."}], "agreement": {"margin": 10.0, "all methods": {"on_each_member's_sign": {"agree": 4, "disagree": 0}, "on_each_pair's_order": {"agree": 5, "disagree": 1}}, "RPBE against r²SCAN": {"on_each_member's_sign": {"agree": 4, "disagree": 0}, "on_each_pair's_order": {"agree": 5, "disagree": 1}, "mean_difference": -11.2, "mean_absolute_difference_as_percent_of_the_mean_size": 2.3, "mean_absolute_difference_in_changes_between_members_as_percent_of_their_mean_size": 13.7}, "HSE06 against r²SCAN": {"on_each_member's_sign": {"agree": 3, "disagree": 0}, "on_each_pair's_order": {"agree": 3, "disagree": 0}, "mean_difference": 68.3, "mean_absolute_difference_as_percent_of_the_mean_size": 6.5, "mean_absolute_difference_in_changes_between_members_as_percent_of_their_mean_size": 52.9}, "PBEsol against r²SCAN": {"on_each_member's_sign": {"agree": 3, "disagree": 0}, "on_each_pair's_order": {"agree": 2, "disagree": 1}, "mean_difference": 7.33, "mean_absolute_difference_as_percent_of_the_mean_size": 2.0, "mean_absolute_difference_in_changes_between_members_as_percent_of_their_mean_size": 37.1}}}]}